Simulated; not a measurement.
{"property": "local vibrational modes of a defect", "host": "wurtzite GaN", "formula": "GaN", "defect": "an interstitial H paired with an interstitial N", "symbol": "H_i–N_i", "charge": "+1", "space_group_of_the_host": "P6_3mc", "series": ["Local modes of an interstitial H paired with another defect, in wurtzite GaN", "Local modes of H_i–N_i in wurtzite GaN, by charge", "Local modes of H_i–N_i(+1) across hosts"], "method": "Every value is calculated by DFT, and not measured, in the plane-wave PAW program VASP 6.6.1, and is in the meta-GGA r²SCAN unless it's under another method's name. The cell has 72 sites, on the lattice of r²SCAN in our DFT code, with one mean-value k-point, a cutoff of 500 eV and the PAW files Ga_d_GW, H_GW and N_GW_new. Its charge has a uniform background, and its forces no correction for that. Each run began with a rough one in PBEsol, from neutral atoms, whose mismatch in charge can set off a BRMIX warning there. The form and spin that it starts from were the lowest at this charge in HSE06, in a search of many sites, shapes and spins in our DFT code, on an earlier build, in which this charge is stable for some Fermi levels. That leaves out states whose carrier spreads into the host's bands. Such a search misses a lower form in about 4% of cases. r²SCAN relaxed that start, and moved each light atom (H#2 and N#1) by ±0.02 Å along three axes. The other force constants began as the perfect supercell's in r²SCAN, with guessed springs for new bonds. Those that a local mode needs were then calculated, by further moves along it, until at least 95% of it lay along calculated moves. That analysis is by our own code. To compare methods, the screened hybrid HSE06 and the GGAs PBEsol and RPBE were each set to relax the defect in that cell, and to move it there along the highest of those modes, up to three (only the highest of a degenerate set), allowing for a small change in their shape. All keep that one lattice. Each method's own would change its values. A stretch's anharmonic levels solve Schrödinger's equation on r²SCAN's curve along that mode alone. That leaves out its coupling to bends, rotation and the neighbours' own motion, which matters most for H between two atoms or in a strong hydrogen bond. There is no dispersion term, spin–orbit coupling, temperature or zero-point expansion of the lattice.", "lab_check": "For modes of H, r²SCAN passed a check against 43 measured lines, mostly stretches, in Si, Ge, III–V and II–VI compounds and oxides. Taking the anharmonic fundamental where one is given, it was 3.3% off on average and 12% at worst, and its changes between defects in one host were 15% off, with the right sign in all 61 that were over 3%. Ten of those stretches have only a harmonic value, which was 5% too high on average. With the same anharmonic shifts, HSE06 was about 4% off (mostly too high), PBEsol 6% (mostly too low) and RPBE 3%. For modes of heavier atoms, r²SCAN passed a check against 45 measured lines in semiconductors, with none in an oxide. It found no mode for one. Its harmonic values of the rest were 2.0% off on average and 9% at worst, and its changes between defects in one host were 8% off, with the right sign in 269 of the 270 that were over 3%. HSE06 was about 2% off, and PBEsol and RPBE 3 to 4% too low. Over both H and heavier atoms, 45 isotope shifts were 4.6% off. Most of the measured lines were read in abstracts, reviews and tables, and no mode in a gap of the host's bands was among them.", "known_error": "In 95 defects in oxides, nitrides and other crystals with wide gaps, a cell of about twice this size changed local modes by 0.5% on average and 2.6% at most, but for one that relaxed otherwise. A 2×2×2 k-mesh changed those of about 120 defects by 0.2% on average and 3% at most. Harder PAW files at 950 eV changed 115 defects' modes by 0.5% on average and 7% at most. Moving every atom changed three defects' by at most 0.2%. A mode near a band's edge can count as local in one cell and not in another, and one can be missed if it's weakly localised, above all in a gap, or if it lies mostly on a displaced neighbour. Under 1,000 cm⁻¹ HSE06's values, which come from its forces, are now and then rough. ", "definitions": "A local mode here lies outside the perfect crystal's phonon bands (over 1% above their top, or in a gap and 2.5% clear of them), and has at least 30% of its kinetic energy on the light atoms and their neighbours. The defect's other atoms may have modes of their own, which are given apart, and only where they were calculated and lie over 2% above the bands. The point group is that of the atoms within about 3 Å of the defect, to 0.05 Å. Modes that it makes degenerate are given as one, at their mean, since the cell's shape and its k-points can split them, and can lower the point group too. Wavenumbers are harmonic unless they're called anharmonic, and are for each element's commonest isotope. Whether a mode shows in infrared absorption or Raman scattering isn't calculated. A light atom's force constants and own wavenumbers are with every other atom held, along its three principal axes, and aren't lines of a spectrum. Its quartiles are those of the wavenumbers among which its kinetic energy along that axis is shared once all atoms move. Inside the host's bands these are rough, since they rest mostly on the perfect crystal's force constants, and are no sharp lines. A small v is a vacancy.", "structure_in_r²SCAN": {"shape": "One H lies between the sites, with 1 N at 1.03 Å. One N lies 0.73 Å from a 4-fold site of N, with 1 H at 1.03 Å, 1 N at 1.34 Å and 2 Ga at 1.96 to 1.98 Å. Those two atoms are 1.03 Å apart. Of the host's other atoms, these have drawn apart: Ga–N from 1.95 to 2.73 Å and Ga–N from 1.95 to 2.74 Å.", "point_group": "C1", "atoms_Å": {"N#1": "0.000 0.000 0.000", "H#2": "0.626 0.812 -0.111", "N#3": "-1.046 0.396 0.746", "Ga#4": "1.267 -1.041 1.081", "Ga#5": "-0.547 0.004 -1.906", "N#6": "0.966 2.787 0.414", "Ga#7": "-0.709 2.221 1.209", "Ga#8": "-2.394 -0.897 1.138"}, "largest_force_left_eV/Å": 0.009}, "electrons_in_r²SCAN": {"net_spin_μB": 1, "moments_in_the_atoms'_spheres_μB": {"N#1": 0.14, "N#3": 0.49}, "least_gap_within_one_spin_at_the_k_point_eV": 1.93, "energies_of_other_net_spins_above_it_unrelaxed_eV": {"3 μB": 3.55}}, "top_of_the_host's_phonon_bands_in_r²SCAN": "742 cm⁻¹, from the force constants of a perfect cell of 156 sites. Those lack the long-range field of the longest longitudinal optical waves, which may lie higher, or in a gap. Without that field a gap among the optical bands can also close, and a mode in it then isn't listed.", "local_modes": [{"r²SCAN_wavenumber_cm⁻¹": 3175, "degeneracy": 1, "lies": "328% above the host's phonon bands", "motion": "It mainly stretches N#1–H#2.", "shares_of_its_kinetic_energy": {"H#2": 0.94, "N#1": 0.06}, "moves_for_a_longest_of_1": {"N#1": "-0.04 -0.06 0.01", "H#2": "0.61 0.79 -0.10"}, "changes_of_bonds_with_those_moves": {"N#1–H#2": 1.07}, "direction_of_H#2's_move": "84° from the c axis", "isotopes_in_r²SCAN": [{"change": "D in place of H at H#2", "wavenumber_cm⁻¹": 2317, "shift_cm⁻¹": -858.1, "ratio_of_H's_to_D's": 1.37}, {"change": "¹⁵N in place of ¹⁴N at N#1", "wavenumber_cm⁻¹": 3169, "shift_cm⁻¹": -6.6}], "anharmonic_in_r²SCAN": {"fundamental_cm⁻¹": 2984, "change_from_the_harmonic_%": -6.0, "first_overtone_cm⁻¹": 5770, "fundamental_with_D_cm⁻¹": 2216, "ratio_of_H's_to_D's": 1.347, "change_in_N#1–H#2_in_Å_and_energy_in_eV": ["-0.270 2.580", "-0.135 0.443", "0.000 0.000", "0.135 0.234", "0.270 0.700", "0.406 1.194", "0.541 1.641"]}, "by_method_cm⁻¹": {"r²SCAN": 3175, "HSE06": 3237, "PBEsol": 3002, "RPBE": 3095}, "methods'_range_as_%_of_their_mean": 7.5}, {"r²SCAN_wavenumber_cm⁻¹": 1529, "degeneracy": 1, "lies": "106% above the host's phonon bands", "motion": "H#2 moves across its bond to N#1: a bend, or wag.", "shares_of_its_kinetic_energy": {"H#2": 0.88, "N#3": 0.07, "N#1": 0.04}, "moves_for_a_longest_of_1": {"N#1": "0.01 0.06 0.01", "H#2": "0.64 -0.51 -0.57", "N#3": "-0.06 -0.04 0.03"}, "direction_of_H#2's_move": "55° from the c axis", "isotopes_in_r²SCAN": [{"change": "D in place of H at H#2", "wavenumber_cm⁻¹": 1143, "shift_cm⁻¹": -386.5, "ratio_of_H's_to_D's": 1.338}, {"change": "¹⁵N in place of ¹⁴N at N#1", "wavenumber_cm⁻¹": 1527, "shift_cm⁻¹": -2.2}, {"change": "¹⁵N in place of ¹⁴N at N#3", "wavenumber_cm⁻¹": 1526, "shift_cm⁻¹": -3.5}], "by_method_cm⁻¹": {"r²SCAN": 1529, "HSE06": 1543, "PBEsol": 1453, "RPBE": 1485}, "methods'_range_as_%_of_their_mean": 6.0}, {"r²SCAN_wavenumber_cm⁻¹": 1272, "degeneracy": 1, "lies": "71% above the host's phonon bands", "motion": "It mainly stretches N#3–N#1.", "shares_of_its_kinetic_energy": {"N#1": 0.51, "N#3": 0.48}, "moves_for_a_longest_of_1": {"N#1": "0.77 -0.35 -0.53", "H#2": "-0.36 0.49 0.00", "N#3": "-0.75 0.31 0.54"}, "changes_of_bonds_with_those_moves": {"N#1–N#3": 1.97, "N#1–Ga#4": -0.39, "N#1–Ga#5": -0.3}, "direction_of_N#1's_move": "58° from the c axis", "isotopes_in_r²SCAN": [{"change": "¹⁵N in place of ¹⁴N at N#1", "wavenumber_cm⁻¹": 1250, "shift_cm⁻¹": -21.4}, {"change": "¹⁵N in place of ¹⁴N at N#3", "wavenumber_cm⁻¹": 1251, "shift_cm⁻¹": -20.5}], "by_method_cm⁻¹": {"r²SCAN": 1272, "HSE06": 1336, "PBEsol": 1267, "RPBE": 1257}, "methods'_range_as_%_of_their_mean": 6.2}, {"r²SCAN_wavenumber_cm⁻¹": 1119, "degeneracy": 1, "lies": "51% above the host's phonon bands", "motion": "H#2 moves across its bond to N#1: a bend, or wag.", "shares_of_its_kinetic_energy": {"H#2": 0.95, "N#1": 0.04}, "moves_for_a_longest_of_1": {"N#1": "0.02 -0.01 0.05", "H#2": "-0.50 0.28 -0.82"}, "direction_of_H#2's_move": "35° from the c axis", "isotopes_in_r²SCAN": [{"change": "D in place of H at H#2", "wavenumber_cm⁻¹": 818, "shift_cm⁻¹": -300.6, "ratio_of_H's_to_D's": 1.367}, {"change": "¹⁵N in place of ¹⁴N at N#1", "wavenumber_cm⁻¹": 1118, "shift_cm⁻¹": -1.4}]}, {"r²SCAN_wavenumber_cm⁻¹": 753, "degeneracy": 1, "lies": "1% above the host's phonon bands, but so near them that the longest longitudinal optical waves, which the cell lacks, may reach it", "motion": "It's mostly a motion of other atoms, with under a tenth of its kinetic energy on H#2 and N#1.", "shares_of_its_kinetic_energy": {"N#3": 0.65, "H#2": 0.03, "Ga#7": 0.02, "Ga#8": 0.02}, "moves_for_a_longest_of_1": {"N#1": "-0.01 0.10 -0.05", "H#2": "-0.51 0.54 0.43", "N#3": "-0.39 -0.92 -0.06", "N#6": "0.11 0.06 -0.03", "Ga#7": "0.05 0.07 0.00", "Ga#8": "0.04 0.07 0.00"}, "isotopes_in_r²SCAN": [{"change": "D in place of H at H#2", "no_value": "It then mixes with other modes, or no longer counts as local."}, {"change": "¹⁵N in place of ¹⁴N at N#3", "no_value": "It then mixes with other modes, or no longer counts as local."}]}, {"r²SCAN_wavenumber_cm⁻¹": 458, "degeneracy": 1, "lies": "in the gap between the host's phonon bands, from 342 to 538 cm⁻¹", "shares_of_its_kinetic_energy": {"N#1": 0.52, "N#3": 0.2, "Ga#7": 0.09, "Ga#5": 0.06, "H#2": 0.05, "Ga#4": 0.03}, "moves_for_a_longest_of_1": {"N#1": "-0.05 0.70 0.47", "H#2": "-0.21 0.80 0.57", "N#3": "-0.33 0.24 0.32", "Ga#4": "0.04 -0.07 0.03", "Ga#5": "-0.03 -0.04 -0.12", "N#6": "0.01 0.06 0.01", "Ga#7": "0.05 -0.13 -0.07"}, "changes_of_bonds_with_those_moves": {"N#1–Ga#4": 0.22, "N#1–Ga#5": 0.56}, "direction_of_N#1's_move": "56° from the c axis", "isotopes_in_r²SCAN": [{"change": "D in place of H at H#2", "wavenumber_cm⁻¹": 446, "shift_cm⁻¹": -11.8, "ratio_of_H's_to_D's": 1.026}, {"change": "¹⁵N in place of ¹⁴N at N#1", "wavenumber_cm⁻¹": 450, "shift_cm⁻¹": -8.1}, {"change": "¹⁵N in place of ¹⁴N at N#3", "wavenumber_cm⁻¹": 455, "shift_cm⁻¹": -3.0}]}, {"r²SCAN_wavenumber_cm⁻¹": 400, "degeneracy": 1, "lies": "in the gap between the host's phonon bands, from 342 to 538 cm⁻¹", "shares_of_its_kinetic_energy": {"N#1": 0.53, "N#3": 0.15, "Ga#8": 0.14, "H#2": 0.03, "Ga#5": 0.02, "Ga#4": 0.02, "Ga#7": 0.02}, "moves_for_a_longest_of_1": {"N#1": "0.79 0.57 -0.22", "H#2": "0.49 0.80 0.03", "N#3": "0.44 -0.12 -0.27", "Ga#4": "-0.03 -0.08 0.04", "Ga#5": "-0.08 -0.03 -0.04", "N#6": "0.04 0.11 0.00", "Ga#7": "0.03 0.09 0.02", "Ga#8": "-0.20 -0.10 0.08"}, "direction_of_N#1's_move": "77° from the c axis", "isotopes_in_r²SCAN": [{"change": "D in place of H at H#2", "wavenumber_cm⁻¹": 394, "shift_cm⁻¹": -6.7, "ratio_of_H's_to_D's": 1.017}, {"change": "¹⁵N in place of ¹⁴N at N#1", "wavenumber_cm⁻¹": 393, "shift_cm⁻¹": -7.2}]}], "light_atoms_in_r²SCAN": [{"atom": "H#2", "neighbours_Å": {"N#1": 1.032}, "nearest_N_O_or_F_that_it_faces": "N#6, at 2.07 Å from it and 2.98 Å from N#1, with an angle of 145° at the H", "principal_axes": [{"axis": "-0.62 -0.78 0.11", "force_constant_eV/Å²": 35.1, "own_wavenumber_cm⁻¹": 3077, "quartiles_cm⁻¹": [3180, 3180, 3180]}, {"axis": "-0.61 0.56 0.56", "force_constant_eV/Å²": 7.81, "own_wavenumber_cm⁻¹": 1452, "quartiles_cm⁻¹": [1530, 1530, 1530]}, {"axis": "0.50 -0.28 0.82", "force_constant_eV/Å²": 4.49, "own_wavenumber_cm⁻¹": 1101, "quartiles_cm⁻¹": [1120, 1120, 1120]}], "harmonic_zero_point_energy_saved_by_D_meV": 99}, {"atom": "N#1", "neighbours_Å": {"H#2": 1.032, "N#3": 1.344, "Ga#4": 1.965, "Ga#5": 1.982}, "principal_axes": [{"axis": "0.87 0.19 -0.45", "force_constant_eV/Å²": 51.3, "own_wavenumber_cm⁻¹": 998, "quartiles_cm⁻¹": [400, 400, 1270]}, {"axis": "-0.07 0.96 0.28", "force_constant_eV/Å²": 40.9, "own_wavenumber_cm⁻¹": 892, "quartiles_cm⁻¹": [460, 460, 620]}, {"axis": "0.48 -0.21 0.85", "force_constant_eV/Å²": 18.2, "own_wavenumber_cm⁻¹": 594, "quartiles_cm⁻¹": [540, 570, 640]}]}], "bonds_by_method_Å": {"H#2···N#6": {"r²SCAN": 2.072, "HSE06": 2.07, "PBEsol": 2.038, "RPBE": 2.051}, "N#1–H#2": {"r²SCAN": 1.032, "HSE06": 1.029, "PBEsol": 1.051, "RPBE": 1.039}}, "host_crystal": {"primitive_cell_Å": ["3.1839 0.0000 0.0000", "-1.5920 2.7574 0.0000", "0.0000 0.0000 5.1846"], "supercell_matrices": {"72 sites": [[-2, 1, 1], [2, -1, 1], [3, 3, 1]]}}, "run_times": ["r²SCAN relaxation, force constants and local modes, in VASP, in the small cell (74 atoms): 6,262 s on 16 vCPUs (AMD EPYC).", "HSE06 relaxation and displacements, in VASP, in the small cell (74 atoms): 4,884 s on 32 vCPUs (AMD EPYC).", "PBEsol relaxation and displacements, in VASP, in the small cell (74 atoms): 805 s on 16 vCPUs (AMD EPYC).", "RPBE relaxation and displacements, in VASP, in the small cell (74 atoms): 629 s on 16 vCPUs (AMD EPYC).", "r²SCAN single point at another spin, in VASP, in the small cell (74 atoms): 246 s on 16 vCPUs (AMD EPYC)."]}